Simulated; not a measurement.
{"formula": "Ti3GeO", "space_group": "Cmcm", "property": "orbital make-up of the electronic states", "method": {"name": "r²SCAN, with Löwdin's projections of the states", "program": "our DFT code", "known_error": "In our tests on 61 crystals, our DFT code and VASP agreed within 0.05 eV on a centre and 1 point on a share nine times in ten, but another choice of orbitals often changes a share by 10 to 60% of itself, and typically moves a centre by 0.1 eV, or by 0.3 for an early metal's d and 0.7 for a metal's p."}, "notes": ["Our DFT code projects the states on free atoms' orbitals, made orthogonal by Löwdin's method, and our own script averages over energy, so counts and shares are approximate.", "A shell's centre is the mean energy of the middle 80% of its filled states, over all its element's atoms, and its marks are the means around their 10% and 90% points. Its count includes its share of the bonds, so a formally empty shell has one too.", "What a shell has below the lowest energy that is counted, as in the 2s bands of N, O and F, is left out, so its count can be short.", "Energies are from the Fermi level, and states are counted down to −12 eV, or −17 for Ge 4s. A shell may have gaps between its marks, so its centre is a mean and needn't be a level. Weight in a distant band can pull a mark far out, and the centre too.", "Densities of states are of both spins, and are converged to about 5%, except beside narrow peaks and in dips. Those at the Fermi level are averaged over about 0.1 eV, so beside a steep edge they take in its tail.", "The rest of the states lies in shells that aren't named, such as most elements' outer s, or in no orbital, as between the atoms. Most metals' empty p shells aren't projected on, so their neighbours' counts and shares take in part of that weight."], "values": {"filled_shells": {"Ti 3d": {"electrons_per_atom": 2.9, "centre_eV": -2.04, "lower_mark_eV": -6.6, "upper_mark_eV": -0.4}, "Ge 4s": {"electrons_per_atom": 1.4, "centre_eV": -9.54, "lower_mark_eV": -10.6, "upper_mark_eV": -6.8}, "Ge 4p": {"electrons_per_atom": 3.2, "centre_eV": -3.45, "lower_mark_eV": -5.3, "upper_mark_eV": -1.8}, "O 2p": {"electrons_per_atom": 4.9, "centre_eV": -7.51, "lower_mark_eV": -8.1, "upper_mark_eV": -6.4}}, "states_at_the_fermi_level_per_eV_per_atom": 0.46, "mean_states_per_eV_per_atom_in_ranges_from_the_fermi_level": {"−1.5 to 0 eV": 0.64, "−0.3 to 0 eV": 0.43, "0 to 0.3 eV": 0.56, "0 to 1.5 eV": 0.79}, "shares_at_the_fermi_level_percent": {"Ti 3d": 89, "Ge 4p": 3, "O 2p": 2, "the rest": 5}, "states_at_the_fermi_level_per_eV_per_atom_of_its_element": {"Ti 3d": 0.69, "Ge 4s": 0.006, "Ge 4p": 0.079, "O 2p": 0.055}}, "structure": {"cell": {"a": 3.224, "b": 10.338, "c": 7.989}, "sites": [["Ti", "4c", 0, 0.0493, 0.25], ["Ti", "8f", 0, 0.3651, 0.0506], ["Ge", "4c", 0, 0.7433, 0.25], ["O", "4a", 0, 0, 0]], "relaxed_in": "r²SCAN", "starting_structure": "a guess, made by putting other elements into another crystal's structure, and relaxing or resizing it with learned potentials"}, "ground_state": {"method": "r²SCAN", "program": "our DFT code", "energy_above_hull_meV_per_atom": 6, "magnetic_order": "none"}, "notes_on_the_results": {"notes": ["Within 1.5 eV of the Fermi level the density of states, per eV and atom and averaged over about 0.1 eV, is highest (1.29) at the upper end of that range. Within 1.5 eV of the Fermi level it is lowest (0.42) at −0.20 eV."]}, "run_times": {"this_property": ["Our DFT code, r²SCAN single point with density of states (10 atoms, 720 k-points, 3,969-point k-mesh for the density of states): 33 s on 16 vCPUs (AMD EPYC)."]}}